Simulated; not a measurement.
{"formula": "Ca2EuBi2", "space_group": "P-3m1", "property": "altermagnetism and spin splitting", "method": {"name": "r²SCAN+rVV10", "program": "dft", "known_error": "Its classing of a given order agreed with a second analysis for all 137 antiferromagnets in our tests, so it is as sure as the calculated order and structure."}, "notes": ["These values belong to the calculated collinear order, which may well not be the real one, and another order would have others.", "The values leave out spin–orbit coupling.", "The remaining notes are on the crystal's structure and ground state.", "r²SCAN can make the volume of a compound of divalent Eu 5% too small.", "r²SCAN puts europium's filled 4f states too high, so the real gap may be much wider than r²SCAN's.", "The ground state's two gaps alone don't show whether spin–orbit coupling has inverted the bands.", "With spin–orbit coupling a gap in r²SCAN+rVV10 is usually too narrow, unless the bands are inverted, so it needn't be nearer the real one than the gap without.", "r²SCAN+rVV10 can choose the wrong magnetic order, or give one to a crystal that really has none."], "caution": "The crystal's structure or ground state is in some doubt; see the notes after the results.", "values": {"is_altermagnet": false, "largest_spin_moment_within_a_sphere_μB": 6.96}, "structure": {"cell": {"a": 5.181, "c": 7.857}, "sites": [["Ca", "2d", "1/3", "2/3", 0.3506], ["Eu", "1a", 0, 0, 0], ["Bi", "2d", "1/3", "2/3", 0.7716]], "relaxed_in": "r²SCAN+rVV10", "starting_structure": "a guess, made by putting other elements into another crystal's structure, and relaxing or resizing it with learned potentials"}, "ground_state": {"method": "r²SCAN+rVV10", "program": "dft", "energy_above_hull_meV_per_atom": 32, "magnetic_order": "antiferromagnetic", "kind_of_order_is_decided_in_this_method": false}, "notes_on_the_results": {"notes": ["In the calculated order, spins are parallel out to 5.18 Å, and opposed in all of the Eu–Eu pairs at 7.86 Å and in none at 8.97 Å. The real crystal's pattern can be another.", "It isn't an altermagnet, since a translation takes one spin's atoms to the other's, which makes the two spins' bands the same at every k-point. None of the orders that were searched is one.", "The remaining notes are on the crystal's structure and ground state.", "The magnetic order is undecided, since the lowest states are too close to rank with confidence.", "The gap depends on the order: in r²SCAN+rVV10 and on the same k-points, another state, with a net moment of 7.0 μB per formula unit, has a gap that is 0.15 eV narrower."]}}